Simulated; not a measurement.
{"reaction": "Rh(EtCp)(cod) + Al(CH3)3 → Rh(CH3)(cod) + Al(EtCp)(CH3)2", "what": "Exchange of ligands in the gas: EtCp on Rh changes places with CH3 on the Al of Al(CH3)3.", "abbreviations": {"EtCp": "ethylcyclopentadienyl, C7H9", "cod": "1,5-cyclooctadiene, C8H12"}, "about": "One reaction of two uncharged molecules in the gas. The first is a precursor for atomic layer or chemical vapour deposition, a fragment of one or the product of its earlier exchanges, and the other a co-reactant, etchant, by-product or radical that it may meet. Such reactions run where doses overlap, and are only analogues of those on a surface. The reaction was listed by rule, so the same pair may react faster in another way, and its molecules may never have been made. Each is taken as a monomer, though some, such as BH3 and many of Al's, dimerise. Formulas show which atoms are joined, and no multiple bonds.", "method": {"program": "PySCF 2.15.1, in Gaussian basis sets with density fitting. Elements beyond Kr have scalar-relativistic core potentials, and lighter ones no relativity.", "search": "The learned potential OrbMol-v2 searched each molecule's shapes, conformers and spins. It sought the path from random guesses with the bonds half made, and by drawing the free molecules together, and followed each saddle down on both sides. Isomers of one complex are taken to interconvert freely.", "structures": "The lowest few forms of each molecule and the lowest path's saddles were relaxed in ωB97X-D3(BJ), in def2-TZVP with def2-SVP on C and H. So were that path's intermediates, and the reactants' complex and the deepest one where the potential binds them by over 34 kJ/mol, in one whole spin. That functional also gave the harmonic vibrations (by finite differences), the dipoles, the Mayer bond orders and the Hirshfeld charges, whose free atoms are spherical, spin-restricted Hartree–Fock ones.", "energies": "Single points on those structures in def2-TZVPD, with no counterpoise correction. ωB97M-V is the main method, and each molecule has the spin that is lowest in it. Open shells are unrestricted, and so is a singlet saddle, pair's complex or molecule with a partly filled d shell, where ωB97X-D3(BJ) finds that lower. Those states were tested for stability only in that functional, from which the others start. The d⁰ molecules of Cr, Ru and Os were tested too, unless a doubt says otherwise, but are taken as open shells only where all four functionals prefer that by 8 kJ/mol or more, since exact exchange favours it. Other singlet molecules are restricted and untested. r²SCAN has no exact exchange, and usually puts barriers too low. Spin–orbit coupling is left out, but for the levels of free O, OH and halogen atoms, which are from separate first-order PBE0 runs in our DFT code.", "thermal_terms": "Ideal gases at 1 bar, of rigid rotors with unscaled harmonic vibrations, each in one conformer. The entropy of modes under about 100 cm⁻¹ is damped by Grimme's formula. All the methods share these terms.", "rates": "Transition-state theory from the free reactants over each saddle, with Eckart's tunnelling. That is in series with their meeting, as hard spheres 5 Å across, and with the products' parting, by detailed balance with such a meeting (or for a single product, with its falling apart at kT/h). They're forward rates, in the limit of high pressure, with any complex in a steady state. An error of 10 kJ/mol changes one eightfold at 300 °C. The shared entropies' error can be tenfold too, and isn't in the spread."}, "known_errors": ["Against measurements on small molecules, ωB97M-V missed three of our five marks. Its reaction enthalpies are off by 7 kJ/mol on average (8%) in 27 cases with no transition metal, which passed, and by 20 (24%) in 14 with one, which missed. Its 16 rates of abstraction are off threefold on average, which passed. Its 12 other rates are off twentyfold, and their changes between like cases by 106%, which missed. The worst are its only two of transition metals: Ti(NMe2)4 with NH3 is ten million times too slow, for no known reason, and Fe(CO)4 with H2, which changes spin, 20,000 times too fast. Its 20 activation energies are off by 7 kJ/mol (42%), which missed. In that order CCSD(T), which lacks that Ti case, is off by 6%, 16%, elevenfold, eightfold and 21%. Four more cases have no calculated rate. Nearly all the rates are of silanes and germanes, and none is of Mo, W, Ru, Rh or Ir, nor of an exchange between centres, a silylation, an addition to an oxo or a transfer of O.", "In 47 random cases with a rate, most of them small, a separate search from other random starts gave one over ten times higher in 1 (2%), by 300,000 times, and over ten times lower in 2.", "DFT refines only the potential's lowest saddle for a stage, unless that fails. "], "molecules": {"Rh(EtCp)(cod)": {"spin": "singlet", "reacting_bonds": ["Rh–C 2.21 Å, order 0.45; summed over that group's 5 donor atoms, 1.80"], "charges_e": ["Rh +0.35"], "dipole_D": 0.41, "symmetry_number": 1}, "Al(CH3)3": {"spin": "singlet", "reacting_bonds": ["Al–C 1.96 Å, order 1.05"], "dipole_D": 0.01, "symmetry_number": 6}, "Rh(CH3)(cod)": {"spin": "singlet", "reacting_bonds": ["Rh–C 2.03 Å, order 0.95"], "charges_e": ["Rh +0.34"], "dipole_D": 1.8, "symmetry_number": 1}, "Al(EtCp)(CH3)2": {"spin": "singlet", "reacting_bonds": ["Al–C 2.25 Å, order 0.43; summed over that group's 5 donor atoms, 1.87"], "charges_e": ["Al +0.48"], "dipole_D": 1.22, "symmetry_number": 1}}, "reaction_enthalpy_at_298_K_kJ_mol": {"ωB97M-V": 158.2, "PW6B95-D3(BJ)": 145.4, "PBE0-D3(BJ)": 150.5, "r²SCAN-D4": 148.9, "range": "12.8 kJ/mol, 8% of their mean size", "signs": "agree"}, "of_which_zero_point_kJ_mol": -0.5, "reaction_entropy_at_298_K_J_mol_K": 22.9, "ωB97M-V_reaction_free_energy_at_1_bar_kJ_mol": {"100 °C": 149.1, "200 °C": 145.9, "300 °C": 142.6, "400 °C": 139.1}, "paths": [{"whole_spin": "singlet", "tries": 92, "path": "The lowest found. A lower one may exist.", "stages": [{"imaginary_mode_cm-1": "114i", "enthalpy_over_the_free_reactants_at_298_K_kJ_mol": {"ωB97M-V": 76.9, "PW6B95-D3(BJ)": 60.8, "PBE0-D3(BJ)": 71.9, "r²SCAN-D4": 65.0, "range": "16.1 kJ/mol, 23% of their mean size", "signs": "agree"}, "of_which_zero_point_kJ_mol": 5.6, "entropy_at_298_K_J_mol_K": -203.8, "parting": ["Rh–C 2.21 Å, order 0.47; summed over that group's 5 donor atoms, 0.92", "Al–C 1.99 Å, order 0.98"], "forming": ["Rh–C 3.10 Å, order 0.08", "Al–C 2.32 Å, order 0.35; summed over that group's 5 donor atoms, 0.45"], "charge_on_the_first_reactants_atoms_e": 0.28, "structure_Å": "Rh 0.00 0.00 0.00; C -1.91 -4.46 1.08; H -2.88 -4.41 1.60; H -2.11 -4.46 0.00; H -1.43 -5.41 1.34; C -1.02 -3.28 1.47; H -0.80 -3.32 2.56; H -0.04 -3.37 0.97; C -1.60 -1.93 1.17; C -2.72 -1.65 0.35; H -3.43 -2.40 -0.01; C -3.03 -0.24 0.48; H -3.84 0.28 -0.04; C -2.12 0.34 1.35; H -2.10 1.38 1.67; C -1.17 -0.69 1.74; H -0.53 -0.64 2.63; C 0.85 1.50 -1.25; H 0.03 1.92 -1.83; C 1.34 0.25 -1.66; H 0.83 -0.23 -2.50; C 2.75 -0.25 -1.37; H 3.09 -0.86 -2.21; H 3.43 0.61 -1.32; C 2.80 -1.08 -0.07; H 2.66 -2.14 -0.31; H 3.80 -1.00 0.41; C 1.72 -0.68 0.91; H 1.44 -1.47 1.61; C 1.46 0.66 1.32; H 1.00 0.80 2.30; C 2.27 1.85 0.82; H 2.36 2.59 1.63; H 3.29 1.53 0.59; C 1.61 2.50 -0.41; H 2.36 3.03 -1.02; H 0.89 3.26 -0.07; Al -1.88 -1.95 -1.80; C -3.36 -3.01 -2.57; H -3.47 -4.01 -2.11; H -3.18 -3.18 -3.65; H -4.34 -2.50 -2.48; C -0.15 -2.90 -1.76; H 0.28 -2.85 -2.78; H 0.61 -2.48 -1.08; H -0.26 -3.97 -1.52; C -1.89 -0.07 -2.45; H -2.96 0.15 -2.67; H -1.58 0.75 -1.79; H -1.34 0.04 -3.40"}, {"no_barrier": "On the potential the free products can fall together into an intermediate with both the old and the new bonds with no barrier. ωB97X-D3(BJ) single points at 20 places on that approach, from +8 to -102 kJ/mol over those molecules in their lowest spins, show none over 4 kJ/mol, though one between two of them wouldn't show, and that functional and basis tend to bind more than ωB97M-V does."}], "lowest_complexes_found": [{"what": "the reactants' complex", "enthalpy_over_the_free_reactants_at_298_K_kJ_mol": {"ωB97M-V": -44.6, "PW6B95-D3(BJ)": -44.7, "PBE0-D3(BJ)": -42.7, "r²SCAN-D4": -43.6, "range": "2.0 kJ/mol, 5% of their mean size", "signs": "agree"}, "entropy_at_298_K_J_mol_K": -186.5, "parting": ["Rh–C 2.20 Å, order 0.43; summed over that group's 5 donor atoms, 1.69", "Al–C 1.96 Å, order 1.06"], "forming": ["Rh–C 5.14 Å, order 0.00", "Al–C 2.48 Å, order 0.21; summed over that group's 5 donor atoms, 0.27"], "charge_on_the_first_reactants_atoms_e": 0.24}, {"what": "an intermediate with both the old and the new bonds", "enthalpy_over_the_free_reactants_at_298_K_kJ_mol": {"ωB97M-V": 25.3, "PW6B95-D3(BJ)": 14.0, "PBE0-D3(BJ)": 17.0, "r²SCAN-D4": 11.8, "range": "13.5 kJ/mol, 79% of their mean size", "signs": "agree"}, "entropy_at_298_K_J_mol_K": -201.1, "parting": ["Rh–C 2.30 Å, order 0.44; summed over that group's 5 donor atoms, 0.71", "Al–C 2.15 Å, order 0.51"], "forming": ["Rh–C 2.18 Å, order 0.61", "Al–C 2.15 Å, order 0.51; summed over that group's 5 donor atoms, 0.74"], "other_bonds_between_the_two": ["Rh–Al 2.66 Å, order 0.23"], "charge_on_the_first_reactants_atoms_e": 0.2}]}], "rates": {"°C": [100, 200, 300, 400], "log10_rate_constant_cm3_per_molecule_and_s": {"ωB97M-V": [-30.5, -25.8, -23.6, -22.3], "PW6B95-D3(BJ)": [-28.7, -24.3, -22.2, -21.1], "PBE0-D3(BJ)": [-29.4, -25.1, -23.1, -21.9], "r²SCAN-D4": [-29.2, -24.7, -22.5, -21.4], "range": [1.8, 1.5, 1.4, 1.2]}, "ωB97M-V_log10_chance_per_collision": [-21.0, -16.3, -14.1, -12.9], "ωB97M-V_limited_at_300_°C_by": "a saddle", "ωB97M-V_tunnelling_factor_at_the_highest_saddle": [1.0, 1.0, 1.0, 1.0]}, "run_times": ["search over shapes, conformers and spins, with the learned potential OrbMol-v2, 3 runs (25 to 37 atoms): 99 to 287 s each on 16 vCPUs (AMD EPYC).", "ωB97X-D3(BJ) relaxations and vibrations, and single points in four functionals, in PySCF (37 atoms): 8,662 s on 16 vCPUs (Intel Xeon).", "search over shapes, conformers and spins, with the learned potential OrbMol-v2 (13 atoms): 26 s on 4 vCPUs (AMD EPYC).", "ωB97X-D3(BJ) relaxations and vibrations, and single points in four functionals, in PySCF (13 atoms): 320 s on 4 vCPUs (AMD EPYC).", "ωB97X-D3(BJ) relaxations and vibrations, and single points in four functionals, in PySCF, 2 runs (25 atoms): 1,921 to 2,802 s each on 8 vCPUs (AMD EPYC).", "search for a reaction's path, with the learned potential OrbMol-v2 (50 atoms): 5,375 s on 16 vCPUs (AMD EPYC).", "ωB97X-D3(BJ) saddle search and vibrations, and single points in four functionals, in PySCF (50 atoms): 17,470 s on 32 vCPUs (AMD EPYC).", "ωB97X-D3(BJ) single points along a path, in PySCF (50 atoms): 2,032 s on 32 vCPUs (AMD EPYC).", "ωB97X-D3(BJ) relaxation of a complex, its vibrations, and single points in four functionals, in PySCF, 2 runs (50 atoms): 14,483 to 22,187 s each on 32 vCPUs (AMD EPYC)."]}